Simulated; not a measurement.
{"material": "C2/c Cu₆Sn₅(100) on I-42d SiO₂(100)", "family": "metals on semiconductors and insulators", "design": {"substrate": "SiO2 I-42d", "film": "Cu6Sn5", "fit": 1}, "method": "One abrupt interface between two stoichiometric slabs in vacuum, at 0 K, with the film strained to the substrate. Indices are on the axes of each space group's standard setting. Each crystal was relaxed beforehand in r²SCAN+rVV10 in VASP. The learned potential PET-MAD ranked its faces and endings, and with D3 chose the arrangement, and but for magnetic metals and some other magnets set the film's thinning and inner displacements and each slab's far face, which DFT holds as they are. r²SCAN+rVV10 in our DFT code (PAW, 480 eV, dipole correction) relaxed up to 6 Å on each side of the interface, and the same atoms of each slab alone, for up to three pairs of endings. The values are those of the pair with the highest work of separation less the cost of its two cuts, which is the potential's less what the bare slabs gain in DFT. That pair's bare substrate is then looked up in a table, made once beforehand, of the slabs that this library's calculations relaxed for the same cut of that face. The lowest in the same cell and on the same k-mesh is taken, unless one on another mesh, or in a smaller cell that tiles this one, is clearly lower. Any with more paired anions is passed over. The table's slab is run as it stands, in this cell and on this k-mesh, and here it's 1.08 J/m² lower than the search's own. So the work of separation, the substrate's bare levels and the dipole are that slab's. The bare film is the search's own, and may not be its lowest. The field that carries the joined cell's band edges to the interface is still fitted with the search's own slab. Band edges are those of the unstrained bulk crystals in HSE06, plus any spin–orbit shift, lined up by the atoms' potentials in each slab's middle, and followed to the interface along any field there.", "check_against_measurements": {"summary": "The barriers were compared with published measurements on 249 pairs, whatever face was measured and with a pair's two barriers related by its measured gap, and were 0.45 eV off for electrons and 0.53 for holes (root mean square), with the largest misses on wide gaps. Their differences between two substrates under one metal beat predicting none, though for electrons only narrowly without the gaps of over 5 eV, but those between two metals on one substrate didn't: they were 0.44 eV off against 0.38, though 70% of those measured at 0.2 eV or more had the right sign. The works were compared with those of 62 pairs, mostly from liquid drops on ceramics or glass and then raised by 28% (the median by which the solid metals' calculated surface energies exceed their liquids' measured surface tensions), and were 0.76 J/m² too high on average, most of all on nitrides, SiC and diamond, and their differences were worse than predicting none (1.04 against 0.54 J/m²). The dipole is unchecked. Where two metals' barriers were calculated to differ by 0.65 eV or more, the measured difference was typically a third of that, so a ranking of metals is the calculation's, and may not hold in real contacts. The 25 electron barriers that were calculated at 0.6 eV or less, with 1.5 eV or more for holes, were 0.5 eV too low on average. About a fifth of the library was added after this comparison: most of its magnets, ordered alloys and semimetals, every crystal of over 24 atoms, and those with Pr, Nd or a noble gas. Eleven electron barriers with those metals, seven of them Cr's, were then 0.77 eV off, or 0.43 without Cr on BN, which was 2.2 eV too low. Three more were stopped unfinished.", "properties": {"electron barrier": {"bar": "missed, with an error in a change of substrate of 0.63 eV, against a bar of 0.40 and 1.31 for predicting no change", "least_change_taken_as_resolved": "0.65 eV"}, "hole barrier": {"bar": "missed, with an error in a change of substrate of 0.80 eV, against a bar of 0.40 and 1.71 for predicting no change", "least_change_taken_as_resolved": "0.8 eV"}}, "failed": {"a barrier's change between two metals on one substrate": "an error of 0.44 eV, against a bar of 0.40 and 0.38 for predicting no change", "work of separation": "an error in a change of 1.04 J/m², against a bar of 0.45 and 0.54 for predicting no change"}}, "known_limit": "Against measurements of liquid metals on crystals with a gap, this method's works of separation did worse than predicting no change. They are those of ideal, clean faces, and can be many times the measured ones, above all on diamond, SiC and nitrides. Our DFT code often warns that a k-mesh, which is shifted off Γ, lacks the crystal's symmetry. For 107 bulk crystals with that warning, the HSE06 gaps were within 0.1 eV of VASP's. Its effect on the slabs is untested.", "warnings": ["Nothing tests how far the two crystals would react in time, or whether this interface could be grown. Other faces, endings or oxygen contents can give very different values."], "caution": "Some of these results are doubtful; see the notes after them.", "substrate": {"formula": "SiO2", "space_group": "I-42d", "lattice_lengths_A": [4.886, 4.886, 7.298], "face": "(100)", "cells_in_the_ending": 1, "outer_planes_before_relaxing": "O, O at 0.7 Å, Si₂ at 1.2 Å, O at 1.7 Å (the cut goes through a plane of O₂, and leaves it partly filled, with O)", "on_the_relaxed_bare_face": "each element's outermost atom lies at a depth of 0.0 Å for O and 1.0 Å for Si", "hse06_gap_eV": 7.83, "r2scan_rvv10_gap_without_spin_orbit_coupling_eV": 6.53, "spin_orbit_coupling_included": false, "bare_ionisation_energy_eV": 9.79, "bare_electron_affinity_eV": 1.96}, "film": {"formula": "Cu6Sn5", "space_group": "C2/c", "lattice_lengths_A": [10.944, 7.237, 9.824], "face": "(100)", "cells_in_the_ending": 1, "outer_planes_before_relaxing": "Cu₂Sn₂, Cu₂Sn₂ at 1.2 Å, Cu₄Sn₂ at 2.3 Å", "on_the_relaxed_bare_face": "each element's outermost atom lies at a depth of 0.0 Å for Sn and 0.3 Å for Cu", "note": "The lattice lengths are the unstrained crystal's, and the bare levels the strained film's.", "bare_work_function_eV": 4.65}, "fit": "1 cell of Cu₆Sn₅(100) on 2 of SiO₂(100), with [010] along [001], in 71.3 Å² and 162 atoms; the film is strained by +0.9% and −0.5% in the plane and +0.0% along its normal", "values": {"electron_barrier_eV": 3.22, "hole_barrier_eV": 4.6, "work_of_separation_J_per_m2": 0.7, "shortest_distance_across_A": 2.0, "interface_dipole_eV": -0.54}, "standard_errors": {"work_of_separation_J_per_m2": 0.01, "shortest_distance_across_A": 0.01, "interface_dipole_eV": 0.03}, "definitions": {"electron_barrier_eV": "The substrate's conduction edge less the Fermi level.", "hole_barrier_eV": "The Fermi level less the substrate's valence edge.", "work_of_separation_J_per_m2": "The energy to part the interface into two relaxed slabs, with the film still strained.", "shortest_distance_across_A": "The shortest distance between an atom of the substrate and one of the film.", "interface_dipole_eV": "How far joining raises the film's levels against the substrate's, from where a common vacuum level puts them.", "standard_errors": "Rough allowances for tied endings or joined cells, a field in a slab, charge in r²SCAN's bands or a semimetal's gap on the k-mesh. They aren't statistical, and leave out the method's own error."}, "search": ["the learned potential PET-MAD, with D3's dispersion, relaxed 48 placings of 3 pairs of endings, and has a work of separation of 1.86 J/m² for this one, against its own bare slabs", "SiO₂ ends, before relaxing and in one cell of its face, in O, O at 0.7 Å, Si₂ at 1.2 Å, O at 1.7 Å (the cut goes through a plane of O₂, and leaves it partly filled, with O)", "Cu₆Sn₅ ends, before relaxing and in one cell of its face, in Cu₂Sn₂, Cu₂Sn₂ at 1.2 Å, Cu₄Sn₂ at 2.3 Å"], "other_endings": ["with Cu₆Sn₅ ending in Cu₂Sn₂, Cu₂Sn₂ at 1.1 Å, Cu₂Sn₂ at 2.2 Å, the search's own cells rank 0.02 J/m² behind in the same DFT, and that pair was taken no further", "with Cu₆Sn₅ ending in Cu₂Sn₂, Cu₄Sn₂ at 1.2 Å, Cu₂Sn₂ at 2.3 Å, the search's own cells rank 0.17 J/m² behind in the same DFT, and that pair was taken no further", "another pair of endings ties with the first, in this ranking or in the potential's alone, so its values could have come first"], "bonding": "shortest distance across 2.00 Å (Cu–O, the film's atom first); contacts within 1.17 times their covalent radii and 0.7 Å of both atoms' shortest: Cu–O 2.8 per nm² at 2.00–2.03 Å, Sn–O 2.8 per nm² at 2.17–2.28 Å, Cu–Si 2.8 per nm² at 2.30–2.32 Å", "structure": {"cell_A": [[0.0, 7.298, 0.0], [-9.771, 0.0, 0.0], [0.0, 0.0, 50.4]], "symbols": "O O Si Si O O O O Si Si O O O O Si Si O O O O Si Si O O O O Si Si O O O O Si Si O O O O Si Si O O O O Si Si O O O O Si Si O O O O Si Si O O O O Si Si O O O O Si Si O O O O Si Si O O O O Si Si O O O O Si Si O O O O Si Si O O Sn Sn Cu Cu Sn Sn Cu Cu Cu Cu Cu Cu Sn Sn Cu Cu Sn Sn Cu Cu Sn Sn Sn Sn Cu Cu Sn Sn Cu Cu Cu Cu Cu Cu Sn Sn Cu Cu Sn Sn Cu Cu Sn Sn Sn Sn Cu Cu Sn Sn Cu Cu Cu Cu Cu Cu Sn Sn Cu Cu Sn Sn Cu Cu Sn Sn", "substrate_atoms": 96, "positions_from_the_learned_potential_A": [[-0.8, 0.76, 7.47], [-3.82, 2.74, 8.14], [-5.05, 1.63, 8.53], [-2.72, 3.28, 9.11], [-1.26, 2.75, 9.26], [-3.02, 4.59, 9.93], [-4.34, 1.02, 9.91], [-1.14, 6.36, 10.58], [-2.4, 5.53, 11.14], [-9.73, 0.05, 11.09], [-3.59, 6.47, 11.63], [-0.53, 0.91, 12.33], [-1.92, 4.55, 12.32], [-3.66, 2.74, 13.03], [-0.0, 1.82, 13.56], [-2.44, 3.65, 13.56], [-1.22, 2.74, 14.09], [-2.97, 4.56, 14.78], [-4.36, 0.91, 14.78], [-1.22, 6.39, 15.47], [-2.44, 5.47, 16.0], [-4.89, 0.0, 16.0], [-3.66, 6.39, 16.53], [-0.53, 0.91, 17.22], [-1.92, 4.56, 17.22], [-3.66, 2.74, 17.92], [-0.0, 1.82, 18.44], [-2.44, 3.65, 18.44], [-1.22, 2.74, 18.97], [-2.97, 4.56, 19.67], [-4.36, 0.91, 19.67], [-1.22, 6.39, 20.36], [-2.44, 5.47, 20.89], [-4.89, 0.0, 20.89], [-3.66, 6.39, 21.42], [-0.52, 0.92, 22.12], [-1.93, 4.53, 22.1], [-3.65, 2.68, 22.93], [-9.77, 1.82, 23.34], [-2.44, 3.66, 23.35], [-1.21, 2.76, 23.9], [-2.93, 4.62, 24.54], [-4.47, 0.8, 24.6], [-1.49, 6.71, 25.39], [-2.54, 5.55, 25.81], [-4.99, 0.13, 26.0], [-3.88, 6.26, 26.38], [-1.94, 4.58, 26.97], [-5.68, 0.76, 7.47], [-8.7, 2.74, 8.14], [-0.17, 1.63, 8.53], [-7.6, 3.28, 9.11], [-6.15, 2.75, 9.26], [-7.91, 4.59, 9.93], [-9.23, 1.02, 9.91], [-6.03, 6.36, 10.58], [-7.28, 5.53, 11.14], [-4.84, 0.05, 11.09], [-8.48, 6.47, 11.63], [-5.41, 0.91, 12.33], [-6.8, 4.55, 12.32], [-8.55, 2.74, 13.03], [-4.89, 1.82, 13.56], [-7.33, 3.65, 13.56], [-6.11, 2.74, 14.09], [-7.86, 4.56, 14.78], [-9.24, 0.91, 14.78], [-6.11, 6.39, 15.47], [-7.33, 5.47, 16.0], [0.0, 0.0, 16.0], [-8.55, 6.39, 16.53], [-5.41, 0.91, 17.22], [-6.8, 4.56, 17.22], [-8.55, 2.74, 17.92], [-4.89, 1.82, 18.44], [-7.33, 3.65, 18.44], [-6.11, 2.74, 18.97], [-7.86, 4.56, 19.67], [-9.24, 0.91, 19.67], [-6.11, 6.39, 20.36], [-7.33, 5.47, 20.89], [0.0, 0.0, 20.89], [-8.55, 6.38, 21.43], [-5.41, 0.91, 22.12], [-6.78, 4.54, 22.09], [-8.54, 2.74, 22.84], [-4.9, 1.77, 23.38], [-7.3, 3.65, 23.32], [-6.11, 2.72, 23.89], [-7.78, 4.62, 24.51], [-9.27, 0.9, 24.58], [-6.35, 6.59, 25.65], [-7.48, 5.45, 25.84], [-0.12, 0.15, 25.89], [-8.87, 6.2, 26.25], [-7.13, 4.42, 27.04], [-3.03, 2.48, 42.93], [-7.91, 0.52, 42.93], [-0.67, 1.29, 42.63], [-5.56, 1.68, 42.63], [-6.38, 4.14, 41.98], [-1.5, 6.13, 41.98], [-3.74, 4.82, 41.69], [-8.63, 5.46, 41.69], [-2.05, 1.39, 40.6], [-6.93, 1.58, 40.59], [-9.38, 0.31, 40.57], [-4.5, 2.67, 40.57], [-9.28, 2.97, 40.93], [-4.4, 0.01, 40.93], [-0.22, 5.28, 39.59], [-5.1, 4.99, 39.58], [-7.32, 6.4, 39.53], [-2.44, 3.88, 39.52], [-3.46, 1.42, 38.56], [-8.35, 1.55, 38.56], [-1.02, 0.32, 38.35], [-5.91, 2.66, 38.35], [-3.91, 6.28, 37.59], [-8.8, 3.99, 37.59], [-1.49, 5.17, 37.37], [-6.38, 5.11, 37.38], [-7.3, 0.29, 36.45], [-2.4, 2.68, 36.45], [-4.69, 1.31, 36.37], [-9.58, 1.66, 36.37], [-2.87, 5.14, 35.28], [-7.75, 5.14, 35.28], [-0.42, 3.95, 35.28], [-5.31, 6.32, 35.28], [-0.42, 6.58, 35.28], [-5.31, 3.69, 35.28], [-1.05, 1.66, 34.18], [-5.93, 1.31, 34.18], [-8.21, 2.68, 34.11], [-3.34, 0.3, 34.1], [-4.25, 5.11, 33.18], [-9.13, 5.16, 33.18], [-1.83, 3.99, 32.96], [-6.71, 6.28, 32.96], [-4.7, 2.64, 32.16], [-9.58, 0.33, 32.17], [-2.26, 1.53, 31.98], [-7.14, 1.41, 31.96], [-8.13, 3.91, 31.08], [-3.26, 6.35, 31.01], [-5.56, 4.97, 31.04], [-0.68, 5.28, 31.01], [-3.63, 1.53, 29.9], [-8.52, 1.54, 29.91], [-1.31, 0.29, 29.92], [-6.18, 2.63, 29.89], [-1.16, 2.89, 29.84], [-5.98, 0.06, 29.72], [-1.82, 5.3, 28.84], [-6.83, 4.98, 28.93], [-9.04, 6.37, 28.92], [-4.24, 4.06, 28.9], [-4.94, 1.65, 27.76], [-0.13, 1.4, 27.83], [-2.39, 2.38, 27.0], [-7.42, 2.32, 27.41]], "relaxed_positions_A": [[-0.8, 0.76, 7.47], [-3.82, 2.74, 8.14], [-5.05, 1.63, 8.53], [-2.72, 3.28, 9.11], [-1.26, 2.75, 9.26], [-3.02, 4.59, 9.93], [-4.34, 1.02, 9.91], [-1.14, 6.36, 10.58], [-2.4, 5.53, 11.14], [-9.73, 0.05, 11.09], [-3.59, 6.47, 11.63], [-0.53, 0.91, 12.33], [-1.92, 4.55, 12.32], [-3.66, 2.74, 13.03], [0.0, 1.82, 13.56], [-2.44, 3.65, 13.56], [-1.22, 2.74, 14.09], [-2.97, 4.56, 14.78], [-4.36, 0.91, 14.78], [-1.22, 6.39, 15.47], [-2.44, 5.47, 16.0], [-4.89, 0.0, 16.0], [-3.66, 6.39, 16.53], [-0.53, 0.91, 17.22], [-1.92, 4.56, 17.22], [-3.66, 2.74, 17.92], [0.0, 1.82, 18.44], [-2.44, 3.65, 18.44], [-1.22, 2.74, 18.97], [-2.97, 4.56, 19.67], [-4.36, 0.91, 19.67], [-1.22, 6.39, 20.36], [-2.44, 5.47, 20.89], [-4.89, 0.0, 20.89], [-3.66, 6.39, 21.41], [-0.52, 0.92, 22.11], [-1.93, 4.53, 22.09], [-3.63, 2.67, 22.92], [-9.76, 1.82, 23.35], [-2.43, 3.66, 23.35], [-1.19, 2.77, 23.88], [-2.93, 4.64, 24.53], [-4.49, 0.79, 24.61], [-1.53, 6.75, 25.38], [-2.55, 5.56, 25.8], [-4.99, 0.13, 26.02], [-3.91, 6.24, 26.36], [-1.91, 4.61, 26.95], [-5.68, 0.76, 7.47], [-8.7, 2.74, 8.14], [-0.17, 1.63, 8.53], [-7.6, 3.28, 9.11], [-6.15, 2.75, 9.26], [-7.91, 4.59, 9.93], [-9.23, 1.02, 9.91], [-6.03, 6.36, 10.58], [-7.28, 5.53, 11.14], [-4.84, 0.05, 11.09], [-8.48, 6.47, 11.63], [-5.41, 0.91, 12.33], [-6.8, 4.55, 12.32], [-8.55, 2.74, 13.03], [-4.89, 1.82, 13.56], [-7.33, 3.65, 13.56], [-6.11, 2.74, 14.09], [-7.86, 4.56, 14.78], [-9.24, 0.91, 14.78], [-6.11, 6.39, 15.47], [-7.33, 5.47, 16.0], [0.0, 0.0, 16.0], [-8.55, 6.39, 16.53], [-5.41, 0.91, 17.22], [-6.8, 4.56, 17.22], [-8.55, 2.74, 17.92], [-4.89, 1.82, 18.44], [-7.33, 3.65, 18.44], [-6.11, 2.74, 18.97], [-7.86, 4.56, 19.67], [-9.24, 0.91, 19.67], [-6.11, 6.39, 20.36], [-7.33, 5.47, 20.89], [0.0, 0.0, 20.89], [-8.55, 6.38, 21.42], [-5.4, 0.91, 22.11], [-6.77, 4.53, 22.06], [-8.53, 2.73, 22.83], [-4.89, 1.76, 23.39], [-7.28, 3.64, 23.31], [-6.09, 2.72, 23.88], [-7.74, 4.63, 24.49], [-9.28, 0.89, 24.58], [-6.38, 6.63, 25.67], [-7.48, 5.46, 25.84], [-0.12, 0.13, 25.89], [-8.91, 6.15, 26.18], [-7.11, 4.43, 27.04], [-3.06, 2.49, 42.95], [-7.95, 0.53, 42.95], [-0.71, 1.3, 42.65], [-5.6, 1.69, 42.65], [-6.42, 4.15, 41.99], [-1.53, 6.14, 42.0], [-3.78, 4.83, 41.71], [-8.66, 5.47, 41.71], [-2.08, 1.4, 40.61], [-6.97, 1.59, 40.61], [-9.42, 0.32, 40.59], [-4.53, 2.68, 40.58], [-9.32, 2.98, 40.95], [-4.43, 0.02, 40.95], [-0.25, 5.29, 39.61], [-5.13, 5.0, 39.6], [-7.36, 6.41, 39.54], [-2.48, 3.89, 39.54], [-3.5, 1.43, 38.58], [-8.39, 1.56, 38.58], [-1.06, 0.33, 38.37], [-5.95, 2.67, 38.37], [-3.94, 6.29, 37.61], [-8.84, 4.0, 37.61], [-1.52, 5.17, 37.39], [-6.41, 5.12, 37.39], [-7.33, 0.3, 36.47], [-2.44, 2.69, 36.47], [-4.72, 1.32, 36.39], [-9.61, 1.67, 36.39], [-2.9, 5.14, 35.29], [-7.79, 5.14, 35.29], [-0.46, 3.96, 35.29], [-5.35, 6.33, 35.3], [-0.46, 6.59, 35.29], [-5.35, 3.7, 35.3], [-1.09, 1.67, 34.2], [-5.97, 1.32, 34.2], [-8.25, 2.69, 34.13], [-3.37, 0.31, 34.12], [-4.29, 5.12, 33.2], [-9.17, 5.17, 33.2], [-1.87, 4.0, 32.98], [-6.75, 6.29, 32.98], [-4.74, 2.65, 32.21], [-9.62, 0.33, 32.21], [-2.29, 1.55, 31.99], [-7.17, 1.41, 31.98], [-8.13, 3.92, 31.12], [-3.28, 6.34, 31.04], [-5.59, 4.96, 31.06], [-0.69, 5.29, 31.03], [-3.65, 1.53, 29.91], [-8.53, 1.55, 29.92], [-1.33, 0.3, 29.96], [-6.17, 2.67, 29.9], [-1.15, 2.9, 29.86], [-6.02, 0.07, 29.75], [-1.83, 5.3, 28.85], [-6.86, 5.03, 28.94], [-9.09, 6.39, 28.9], [-4.27, 4.12, 28.88], [-4.95, 1.68, 27.75], [-0.14, 1.38, 27.81], [-2.42, 2.4, 27.13], [-7.45, 2.32, 27.4]], "largest_force_eV_per_A": 0.041}, "notes_on_the_results": {"warnings": ["Alone, the slab of SiO₂ has states deep in its gap, as a face that isn't fully reconstructed does. Its bare levels, the dipole and the work may therefore be far from a real surface's, and so may the line-up where the crystals hardly bond.", "The joined cell has rearranged, moving an atom of Sn in Cu₆Sn₅ by 2.1 Å, and another search could end elsewhere.", "Alone, the slab of SiO₂ has rearranged, moving an atom of O by 2.1 Å. Its bare levels are that slab's, and the work is measured against it.", "The method joins the film to the table's slab again only where under 0.5 J/m² of work is left, so this joined cell is the search's own, and may not be the lowest. A lower one would have a higher work, and could have another line-up and dipole.", "The comparison with measurements had each search's own bare slabs and joined cell, so it doesn't test a work that is found this way."]}, "run_times": ["structure search with the learned potential PET-MAD and D3 (162 atoms): 572 s on 16 vCPUs (Intel Xeon).", "r²SCAN+rVV10 potentials and edges of a bulk crystal in our DFT code (6 atoms): 6 s on 16 vCPUs (AMD EPYC).", "HSE06 band edges of a bulk crystal in our DFT code (6 atoms): 8 s on 16 vCPUs (AMD EPYC).", "r²SCAN+rVV10 relaxation of a slab in our DFT code, 7 runs (66 to 162 atoms): 117 to 782 s each on 16 vCPUs (Intel Xeon).", "r²SCAN+rVV10 single point of a slab in our DFT code, 3 runs (162 atoms): 322 to 887 s each on 60 vCPUs (Intel Xeon).", "r²SCAN+rVV10 single point of a slab in our DFT code, 4 runs (66 to 96 atoms): 102 to 223 s each on 16 vCPUs (Intel Xeon).", "r²SCAN+rVV10 single point of the table's slab in our DFT code (96 atoms): 311 s on 16 vCPUs (Intel Xeon).", "HSE06 band edges of SiO₂, at listed points and over the zone, in our DFT code (6 atoms): 9 s on 16 vCPUs (AMD EPYC)."]}